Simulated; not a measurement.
{"property": "migration barrier, by several methods", "host": "Si", "host_structure": "diamond-cubic", "defect": "interstitial Ge", "charge": 2, "unpaired_electrons": 0, "definition": "The highest point of the lowest path that was found on which the guest can travel without end in at least one direction, counted from the defect's lowest form (a form is a relaxed local minimum), at a fixed charge and spin. As for diffusion in equilibrium, the path needn't pass through that form, though a guest that starts there has to get out of it first. The guest may take a host atom's site while that atom stays beside it (within 3.3 Å for the lowest form, unless the path has a lower one, and about 4.7 Å on the way, or 0.3 Å more in the larger cell). It leaves out the energy to form the defect, and any trapping at others. That path is r²SCAN's, for travel in all three dimensions. A rough first look in r²SCAN tried the charges +4, +2 and 0, and set aside +4, for which it had no lowest form that held its carriers. This one was taken as the lowest of the rest over part of the gap. It needn't be the stable one at a given Fermi level.", "in_every_method": "The structures are r²SCAN's, in fixed supercells on the host's r²SCAN lattice, and the other methods' values are at those. A method shares the doubts of those that it builds on. There is no zero-point, thermal or spin–orbit term, and the two functionals have no added dispersion term. The values are for supercells with no spin polarisation, and a state with opposite moments on two parts of the defect can be lower. A charged cell has a uniform background, and no correction, which would nearly cancel in a barrier.", "check_against_measurements": "The measured barriers were of guests and vacancies, mostly in silicon, all under 2.1 eV, and none of a halogen. RPA+ and CCSD(T) came no nearer than r²SCAN. The search can miss a lower form or path, which no later method would mend, and a measured barrier can include trapping or be along a harder direction.", "methods": [{"method": "r²SCAN", "program": "dft", "how": "Plane-wave PAW DFT, on the host's r²SCAN lattice, with the supercell fixed and all atoms free. Forms were relaxed from many starts and joined by climbing-image elastic bands, in r²SCAN at 420 eV, in 64 sites with 2×2×2 k-points. The search then went on from its low forms and hops in 216 sites with one mean-value k-point. In all it took 65 relaxations and 46 bands in r²SCAN. r²SCAN's barrier is from single points on the deciding structures, at 520 eV with 2×2×2 k-points. Those runs were made earlier, and aren't among the times below.", "known_error": "It missed 20 measured barriers in covalent semiconductors by 0.11 eV on average (at worst 0.75 too low).", "doubts": ["Some of these results are doubtful; see the notes after them."], "barrier_eV": 1.44, "notes_on_the_results": {"doubts": ["In r²SCAN, at the highest saddle, a mostly empty level lies below the host's valence edge, so the defect may not quite hold this charge there."]}}, {"method": "HSE06", "program": "dft", "how": "r²SCAN's value, plus the change from r²SCAN to HSE06 in self-consistent single points, in 64 sites at 520 eV with 2×2×2 k-points.", "known_error": "It missed 20 measured barriers in covalent semiconductors by 0.14 eV on average (at worst 0.76 too low).", "doubts": ["Some of these results are doubtful; see the notes after them."], "barrier_eV": 1.53, "notes_on_the_results": {"doubts": ["In earlier runs, with structures that HSE06 relaxed itself, its barrier was 1.39 eV, so r²SCAN's may not suit this or the later methods."]}}, {"method": "RPA+ on r²SCAN's orbitals", "program": "dft", "how": "r²SCAN's value, plus the change from r²SCAN to exact exchange with random-phase correlation and a local short-range correction, evaluated once on r²SCAN's orbitals. That is for the whole cell of 64 sites at 500 eV, without the cores' correlation, at the one k-point (½, ½, 0).", "known_error": "It missed 19 measured barriers in covalent semiconductors by 0.11 eV on average (at worst 0.78 too low). Another k-point moved its change by up to 0.24 eV in a test with a small gap, and by 0.03 or less in four others.", "doubts": ["Some of these results are doubtful; see the notes after them."], "barrier_eV": 1.33, "each_run_with_its_scf": ["6.4 minutes on 32 vCPUs, with 14 GiB", "5.5 minutes on 32 vCPUs, with 14 GiB"], "notes_on_the_results": {"doubts": ["r²SCAN's gap at that k-point is only 0.28 eV in one structure, and the RPA is unsure at small gaps."]}}, {"method": "RPA+ on HSE06's orbitals", "program": "dft", "how": "HSE06's value, plus the change from HSE06 to exact exchange with random-phase correlation and a local short-range correction, evaluated once on HSE06's orbitals. That is for the whole cell of 64 sites at 500 eV, without the cores' correlation, at the one k-point (½, ½, 0).", "known_error": "It missed 20 measured barriers in covalent semiconductors by 0.11 eV on average (at worst 0.77 too low). Other k-points moved its change by up to 0.05 eV in five hops in Si and Ge.", "doubts": ["Some of these results are doubtful; see the notes after them."], "barrier_eV": 1.41, "each_run_with_its_scf": ["9.2 minutes on 32 vCPUs, with 17 GiB", "7.2 minutes on 32 vCPUs, with 18 GiB"], "notes_on_the_results": {"doubts": ["The program warned of gap_may_close, as given below."]}}, {"method": "CCSD(T) embedded in RPA+", "program": "dft", "how": "The value in RPA+ on HSE06's orbitals, plus the change when coupled cluster with singles, doubles and perturbative triples replaces it for 60 electrons on and around 1 Ge and 7 Si, in the same cell and at the same k-point. It keeps about 8 to 11 virtual natural orbitals for each occupied one, with an MP2 correction for more. The rest of the crystal stays in RPA+.", "known_error": "It missed 20 measured barriers in covalent semiconductors by 0.11 eV on average (at worst 0.73 too low). A larger region or more virtual orbitals moved it by up to 0.03 eV in five simple closed-shell hops.", "doubts": ["Some of these results are doubtful; see the notes after them."], "barrier_eV": 1.43, "each_run_with_its_scf_and_rpa": ["29.1 minutes on 32 vCPUs, with 40 GiB", "29.2 minutes on 32 vCPUs, with 40 GiB"], "notes_on_the_results": {"doubts": ["The program warned of embedding_orbital_count_uncertain and gap_may_close, as given below."]}}], "warnings_in_those_runs": {"gap_may_close": "In an SCF for embedding: The band gap may be spurious or overestimated because this calculation uses exact exchange with too few k-points.", "correlation_precision": "With these settings, the correlated method runs partly below double precision.", "embedding_orbital_count_uncertain": "The ccsd_t region doesn't have a well-defined number of occupied orbitals, so its energy can jump between runs."}, "structures": {"about": "r²SCAN's places in the smaller cell, in Å, of the atoms near the change, at the minimum and then at the saddle, where like atoms are paired by nearness. The saddle needn't lie beside the minimum, so the arrows needn't show a single hop, and an atom's periodic image may be nearer to the guest than the place that is shown. A star marks CCSD(T)'s region.", "unit_cell_ang": [[5.444, 0.0, 0.0], [0.0, 5.444, 0.0], [0.0, 0.0, 5.444]], "supercell_ang": [[0.0, -10.888, 0.0], [-10.888, 0.0, 0.0], [0.0, 0.0, -10.888]], "atoms": ["Ge* 0.00 0.00 0.00 → 0.60 -0.80 -0.88", "Si* 0.00 2.81 0.00 → 0.58 0.93 0.85", "Si* -1.43 1.40 1.43 → -1.54 1.49 1.42", "Si* -1.41 -1.32 -1.40 → -1.55 -1.50 -1.58", "Si* 1.40 -1.32 1.41 → 1.46 -1.31 1.50", "Si* 1.42 4.22 1.42 → 1.37 4.20 1.37", "Si* -1.42 4.23 -1.42 → -1.37 4.18 -1.36", "Si* 1.43 1.41 -1.43 → 1.46 1.58 -1.39", "Si 0.00 2.81 2.77 → 0.03 2.81 2.73", "Si 0.00 5.57 0.00 → 0.00 5.53 0.00", "Si -2.77 2.81 0.00 → -2.77 2.86 -0.02", "Si 0.00 2.81 -2.77 → -0.03 2.82 -2.72", "Si 2.77 2.81 0.00 → 2.79 2.88 0.04", "Si 0.00 -2.65 -2.73 → -0.06 -2.79 -2.87", "Si 2.73 -2.65 0.00 → 2.72 -2.64 -0.01", "Si 2.78 0.03 -2.78 → 2.72 0.07 -2.72", "Si 2.73 0.08 2.74 → 2.79 0.12 2.80"]}, "run_times": ["r²SCAN single point, in the DFT code, 2 runs (65 atoms): 13 to 15 s each on 16 vCPUs (AMD EPYC).", "HSE06 single point, in the DFT code, 2 runs (65 atoms): 66 to 67 s each on 16 vCPUs (AMD EPYC).", "RPA+ single point on r²SCAN's orbitals, in the DFT code, 2 runs (65 atoms): 333 to 385 s each on 32 vCPUs (AMD EPYC).", "RPA+ single point on HSE06's orbitals, in the DFT code, 2 runs (65 atoms): 434 to 552 s each on 32 vCPUs (AMD EPYC).", "CCSD(T) within RPA+ single point on HSE06's orbitals, in the DFT code, 2 runs (65 atoms): 1,745 to 1,757 s each on 32 vCPUs (AMD EPYC)."]}